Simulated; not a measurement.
{"film": "amorphous In–Ga–Zn oxide (In:Ga:Zn = 5:1:3)", "defect": "an oxygen vacancy", "series": "Oxygen vacancies in amorphous In–Ga–Zn oxide (In:Ga:Zn = 5:1:3), from site to site", "method": "Plane-wave PAW DFT in our DFT code, at the one k-point (¼, ¼, ¼) and at the film's own fixed lattice. r²SCAN found the structures, with the middle of a smooth cutoff at 330 eV in the searches and then at 540 eV. HSE06, DD-PBE0 and HISS are single points at those structures, at 510 eV. DD-PBE0 has 1/ε∞ = 0.255 of exact exchange, by the film's calculated ε∞, and HISS is a double range-separated hybrid. An even number of electrons was relaxed without spin, and then tested for a lower magnetic state in r²SCAN, but in the hybrids only at saddles with a narrow gap. \"HSE06, relaxed\" is no single point, but has each structure converged again in HSE06. At each charge DFT relaxed starting structures about the site, and for a full shell that stayed there a learned potential proposed more. The lowest form at the site was taken, which needn't be the lowest in the cell. Where hops were searched, it then settled, step by step, into any lower minimum that it reaches with its electrons kept, either over less than 0.2 eV or, if that minimum is no hop away, by a way no higher than its lowest hop. Values are for the settled form unless they say otherwise. A vacancy lies at that O site of the perfect film which is left over when all O are matched to those by the least movement, so it can move while trapped electrons stay on some of the same metals. An ionised one often settles at another site, and its main level then includes that move. Annealing, which wasn't done, would let an ionised one find lower sites and the glass close up further about it, and so raise its levels. A hop moves an O or H by over 1.5 Å to another site, or changes what an H is bonded to. It keeps any trapped electrons at every minimum and saddle on its way, and in r²SCAN has a barrier back of at least 0.15 eV. Its barrier is r²SCAN's highest saddle over the start, with no zero-point energy or correction for images. Where it has several, those within 0.1 eV of that one were tested too, and some lower ones, as where its prefactor is large. Its rate adds the waiting time over any of them that lengthens the wait by a quarter or more in some method. An untested one may still be the slowest. A rate is along that one way, and counts no time in any minimum but the start. A hop's end may fall further. A single hop may be undone, so these aren't the activation energies of diffusion. Climbing-image nudged elastic bands (NEBs) ran towards the likeliest neighbouring minima. A saddle was sought at each hump, and any that converged was relaxed down both sides, until saddles, or NEBs with no hump, joined the two ends, or a few rounds had run. The lowest hops found are given, with each sort of end in turn. Rates are from harmonic transition-state theory with quantum modes and no thermal expansion, times Skodje and Truhlar's tunnelling factor for a parabolic barrier. A prefactor is one saddle's rate divided by exp(−barrier/kT), so it includes the zero-point energy, which the barrier leaves out. Every method's rate has r²SCAN's prefactor, in which any other mode within 15 cm⁻¹ of zero counts as 15. The modes are the whole cell's, at the lower cutoff. Structures and charges are r²SCAN's. In, Ga and Zn count as bonded to O within 2.65, 2.35 and 2.5 Å, and to H within 2.45, 2.2 and 2.25. A bond to O is broken or made if it passes that by 0.15 Å on both sides. Coordinates are in Å from the O, the vacant site, the H or the middle of two H.", "film's_making": "The film is modelled by 6 cubic, periodic and stoichiometric cells of 168 atoms, with no surface and no hydrogen of their own. A learned potential cooled each from a melt, at 10 K/ps from 1,900 to 700 K, at no pressure. 2 more of this film's cells were dropped for beginning to crystallise. r²SCAN relaxed the cells to zero pressure, though a cube keeps a shear stress of about 1 GPa, and aged them: it put a vacancy (neutral, and +2) or a proton at each O, or a hydride beside each metal atom, relaxed, undid that and relaxed again, and kept any form that was over 0.04 eV lower with no O–O or metal–metal bond. A wider search can still find lower ones. A sputtered or ALD film isn't made so, and its structure may differ.", "known_errors": "At 34 sites r²SCAN's search was repeated with twice the effort and another seed. Of their 50 lowest barriers, 37 stayed within 0.05 eV. The rest moved by a median of 24%, and three several-fold, mostly as the defect began in another form. At the full cutoff and with opposite finite differences, 12 hops' r²SCAN prefactors moved by 0.08 of a decade (root mean square; 20%), but the harmonic approximation itself wasn't tested. Converged again in cells eight times as large, in r²SCAN at the lower cutoff, 61 barriers moved by 0.10 eV (root mean square; 12% of their mean), and most where the defect rearranges the film widely. Nine more had saddles whose filled level lay over r²SCAN's conduction edge or within 0.3 eV of it, and at least four of those ionised. Even with their electrons kept at the defect, the nine fell by 25% on average (17% in HSE06 at those structures), and two by over 75%. At the same structures, 31 r²SCAN barriers differed in VASP by 0.05 eV (root mean square; 6%). Against the RPA at the same structures, 36 barriers of defects with H were on average 12% lower in r²SCAN, and 7 to 8% in HSE06 and DD-PBE0, while HISS's scattered by 12%. For 24 of bare vacancies, the root mean square difference was 5% in HSE06 and DD-PBE0, 10% in r²SCAN and 14% in HISS. ", "lab_check": "We found no measured barrier or rate that is known to be this defect's, so these values are unchecked. Models of films' anneals and transistors' drift that were built on like calculations have missed their tests against measurements.", "cell": {"atoms": "In40 Ga8 Zn24 O96", "side_Å": 12.89, "film's_density_g/cm³": 6.31}, "site": "cell 6, site 122 (In2Zn2), an O that was chosen at random, apart from its cell's others", "charges": [{"charge": "+2", "start": {"vacant_O_site_in_the_perfect_film,_which_isn't_the_chosen_one": {"its_metals_(and_how_many_O_each_has)": "Zn at 1.97 Å (4 O), Zn at 2.10 Å (5 O), In at 2.10 Å (6 O), In at 2.15 Å (5 O)", "Bader_charge_e": -1.29, "electron's_potential_energy_over_the_mean_at_O_eV": 0.0}}, "search": "19 relaxations at neighbouring places, 50 NEBs and 52 saddles", "hops": [{"hop": "the vacancy moves", "saddles_on_the_way": 3, "film's_change": {"furthest_move": "O by 2.00 Å", "move_over_0.5_Å": "5 O and 2 Zn", "bonds_broken": "4 In–O and 4 Zn–O", "bonds_made": "4 In–O, 1 Ga–O and 3 Zn–O"}, "saddle": {"its_unstable_mode_moves_most": "O", "moving_O's_metals": "In at 2.08 Å (5 O), In at 2.12 Å (5 O), In at 2.35 Å (5 O)", "atoms_within_3.5_Å_of_the_moving_O_xyz": "O 0.00 0.00 0.00; In -0.23 -2.07 0.13; In 1.14 1.67 -0.64; In -2.00 1.22 -0.04; Zn 0.15 1.07 2.28; O -0.46 2.33 0.93; O -2.41 -0.25 1.33; O 2.00 -2.23 0.38; O 2.86 0.43 -1.32; O -1.99 1.75 -2.06", "imaginary_wavenumber_cm⁻¹": 91}, "end": {"metals_about_the_emptied_site": "In3Zn"}, "end_over_the_start_eV": {"r²SCAN": 0.37, "HSE06": 0.45, "DD-PBE0": 0.44, "HISS": 0.43, "HSE06, relaxed": 0.47}, "barrier_eV": {"r²SCAN": 0.6, "HSE06": 0.62, "DD-PBE0": 0.61, "HISS": 0.57, "HSE06, relaxed": 0.64}, "barrier's_range_across_methods": {"eV": 0.07, "percent_of_their_mean": 11}, "zero-point_change_eV": 0.02, "rates": {"100 °C": {"prefactor_THz": 0.32, "log10_of_the_rate_per_second": {"r²SCAN": 3.4, "HSE06": 3.2, "DD-PBE0": 3.2, "HISS": 3.8, "HSE06, relaxed": 2.9}, "range_in_decades": 0.9}, "250 °C": {"prefactor_THz": 0.34, "log10_of_the_rate_per_second": {"r²SCAN": 5.8, "HSE06": 5.6, "DD-PBE0": 5.6, "HISS": 6.0, "HSE06, relaxed": 5.4}, "range_in_decades": 0.6}, "400 °C": {"prefactor_THz": 0.35, "log10_of_the_rate_per_second": {"r²SCAN": 7.1, "HSE06": 6.9, "DD-PBE0": 7.0, "HISS": 7.3, "HSE06, relaxed": 6.8}, "range_in_decades": 0.5}}}, {"hop": "the vacancy moves", "saddles_on_the_way": 2, "at_the_highest": "a rearrangement on the way", "film's_change": {"furthest_move": "O by 2.10 Å", "move_over_0.5_Å": "6 O, 3 Zn and 2 In", "bonds_broken": "5 In–O and 4 Zn–O", "bonds_made": "3 In–O and 3 Zn–O"}, "saddle": {"its_unstable_mode_moves_most": "Zn", "moving_O's_metals": "Zn at 1.90 Å (4 O), In at 2.10 Å (4 O), In at 2.34 Å (5 O)", "atoms_within_3.5_Å_of_the_moving_O_xyz": "O 0.00 0.00 0.00; Zn -0.87 1.61 -0.49; In 1.37 -1.33 -0.87; In 1.18 -0.46 1.97; Zn -2.49 -0.36 0.02; O -2.33 1.26 1.05; O 1.68 -2.16 0.94; O 1.82 1.48 2.16; O -0.58 -0.94 3.03; O 0.59 -1.98 -2.61; O 3.05 -0.18 -1.39; In 1.00 3.02 1.14", "imaginary_wavenumber_cm⁻¹": 59}, "end": {"metals_about_the_emptied_site": "In3Zn"}, "end_over_the_start_eV": {"r²SCAN": 0.21, "HSE06": 0.29, "DD-PBE0": 0.29, "HISS": 0.35, "HSE06, relaxed": 0.24}, "barrier_eV": {"r²SCAN": 0.82, "HSE06": 0.78, "DD-PBE0": 0.77, "HISS": 0.66}, "barrier's_range_across_methods": {"eV": 0.17, "percent_of_their_mean": 22}, "zero-point_change_eV": 0.03, "rates": {"100 °C": {"prefactor_THz": 3.2, "log10_of_the_rate_per_second": {"r²SCAN": 1.4, "HSE06": 2.0, "DD-PBE0": 2.1, "HISS": 3.7}, "range_in_decades": 2.3}, "250 °C": {"prefactor_THz": 4.1, "log10_of_the_rate_per_second": {"r²SCAN": 4.7, "HSE06": 5.1, "DD-PBE0": 5.2, "HISS": 6.3}, "range_in_decades": 1.6}, "400 °C": {"prefactor_THz": 4.6, "log10_of_the_rate_per_second": {"r²SCAN": 6.5, "HSE06": 6.8, "DD-PBE0": 6.9, "HISS": 7.8}, "range_in_decades": 1.3}}, "notes": ["At the saddle, relaxing in HSE06 led to another structure, with a move of 0.6 Å, so that has no value."]}, {"hop": "the vacancy moves", "saddles_on_the_way": 3, "film's_change": {"furthest_move": "O by 2.96 Å", "move_over_0.5_Å": "7 O and 4 Zn", "bonds_broken": "6 In–O and 6 Zn–O", "bonds_made": "4 In–O and 5 Zn–O"}, "saddle": {"its_unstable_mode_moves_most": "O", "moving_O's_metals": "Zn at 1.91 Å (4 O), Zn at 1.96 Å (5 O), In at 2.04 Å (5 O)", "atoms_within_3.5_Å_of_the_moving_O_xyz": "O 0.00 0.00 0.00; Zn 0.03 -1.87 -0.41; Zn 1.78 0.20 -0.80; In -0.20 1.81 0.93; O 1.70 -1.75 -1.45; O 1.94 2.13 0.09; O 1.18 1.20 -2.50; O -2.27 1.98 0.36; O 0.15 -2.80 1.29; Zn 0.83 -1.51 2.61; Zn -3.19 0.20 -0.01; O -2.68 -1.07 1.36; O -0.88 1.46 2.84; In -0.41 0.15 -3.38; O 3.42 -0.49 0.21", "imaginary_wavenumber_cm⁻¹": 77}, "end": {"metals_about_the_emptied_site": "InZn3"}, "end_over_the_start_eV": {"r²SCAN": -0.09, "HSE06": -0.11, "DD-PBE0": -0.11, "HISS": -0.17, "HSE06, relaxed": -0.12}, "barrier_eV": {"r²SCAN": 1.09, "HSE06": 1.05, "DD-PBE0": 1.05, "HISS": 0.97, "HSE06, relaxed": 1.05}, "barrier's_range_across_methods": {"eV": 0.12, "percent_of_their_mean": 12}, "zero-point_change_eV": 0.02, "rates": {"100 °C": {"prefactor_THz": 2.7, "log10_of_the_rate_per_second": {"r²SCAN": -2.3, "HSE06": -1.8, "DD-PBE0": -1.8, "HISS": -0.6, "HSE06, relaxed": -1.7}, "range_in_decades": 1.7}, "250 °C": {"prefactor_THz": 3.0, "log10_of_the_rate_per_second": {"r²SCAN": 2.0, "HSE06": 2.3, "DD-PBE0": 2.4, "HISS": 3.2, "HSE06, relaxed": 2.4}, "range_in_decades": 1.2}, "400 °C": {"prefactor_THz": 3.2, "log10_of_the_rate_per_second": {"r²SCAN": 4.4, "HSE06": 4.6, "DD-PBE0": 4.6, "HISS": 5.3, "HSE06, relaxed": 4.7}, "range_in_decades": 0.9}}}]}, {"charge": "0", "start": {"vacant_O_site_in_the_perfect_film": {"its_metals_(and_how_many_O_each_has)": "Zn at 1.90 Å (4 O), Zn at 2.10 Å (4 O), In at 2.11 Å (6 O), In at 2.15 Å (6 O)", "Bader_charge_e": -1.28, "electron's_potential_energy_over_the_mean_at_O_eV": -0.27}, "trapped_electrons": {"of_the_highest_filled_level": "Zn with 3 O has 16% (and gains 0.41 e), In with 4 O has 14% (and gains 0.53 e), In with 5 O has 7% (and gains 0.23 e)", "closest_of_those_metals": "Zn–In at 2.80 Å, against 3.41 in the perfect film"}}, "search": "13 relaxations at neighbouring places, 13 NEBs and 12 saddles", "ionising": "It can give electrons to the conduction band. In r²SCAN the lowest such way found has its top 0.56 eV over the start. That is only an upper bound, and has no rate, since the band lies well over its true edge at this k-point.", "hops": "None with a converged saddle and its electrons trapped all the way was found within about 3.5 eV, which doesn't show that there is none."}], "note_on_the_runs": "A run of rough relaxations has up to four, with the time of all and the steps of the longest.", "run_times": ["rough r²SCAN relaxations of a search, in our DFT code, 10 runs (167 atoms): 65 to 424 s each on 8 vCPUs (AMD EPYC).", "rough r²SCAN bands, with their saddles and descents, in our DFT code, 63 runs (167 atoms): 100 to 1,635 s each on 8 vCPUs (AMD EPYC, Intel Xeon).", "r²SCAN saddle search and single point, in our DFT code, 3 runs (167 atoms): 300 to 301 s each on 8 vCPUs (AMD EPYC, Intel Xeon).", "single points in HSE06, DD-PBE0, HISS, with the search for lower states, in our DFT code, 6 runs (167 atoms): 36 to 50 s each on one H200.", "HSE06 saddle search and single point, in our DFT code, 3 runs (167 atoms): 30 to 45 s each on one H200.", "r²SCAN relaxation and single point, in our DFT code, 4 runs (167 atoms): 249 to 292 s each on 8 vCPUs (AMD EPYC).", "HSE06 relaxation and single point, in our DFT code, 3 runs (167 atoms): 22 to 28 s each on one H200.", "the whole cell's rough r²SCAN force constants, by finite differences, in our DFT code, 4 runs (167 atoms): 178 to 231 s each on one H200.", "the whole cell's rough r²SCAN force constants, by finite differences, in our DFT code (167 atoms): 209 s on one H100.", "single points in r²SCAN, HSE06, DD-PBE0, HISS, with the search for lower states, in our DFT code, 2 runs (167 atoms): 41 s each on one H100."]}